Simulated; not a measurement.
{"series": "Paramagnetic pairs with Ge on a site of Si in silicon, at the charge 0", "what_changes": "its partner (a small v is a vacancy)", "about": "These values are gathered from the members' own records, and the series may have further members that aren't given here. A pair of members is compared in the methods that have both. The methods disagree on it if two put it in opposite orders, each by more than any stated margin, and it's otherwise too close to tell if one is within that margin. Signs are counted likewise. A percentage is null where the mean size is within the margin. Agreement between methods doesn't show that they're right.", "quantities": [{"quantity": "the principal hyperfine coupling of ²⁹Si, for the shell and along the axis where it's largest in HSE06, in MHz", "methods_and_checks": ["These are calculated by DFT in VASP, in HSE06, a dielectric-dependent PBE0, r²SCAN and PBEsol, all at HSE06's static structure, with no spin–orbit coupling. Even in the hybrids, a small isotropic part can be off by tens of per cent or more for that reason, as each record's tests on radicals show. Each cell has one k-point. For the same spin density a coupling goes as 1/S. Against measured couplings, HSE06's median error in size was 7% for nuclei other than transition-metal guests' own, which passed our check, and 39% for those, which missed it: d³ and d⁵ ions were too small, and the d⁷ and d⁸ ions of Co, Ni and Cu too large."], "members": [{"member": "Au_Si, S = 3/2", "note": "another state is close", "HSE06": -57.2, "DD-PBE0": -50.0, "r²SCAN": -56.8, "PBEsol": -43.9}, {"member": "Cu_i, S = 1/2", "note": "its spin is spread widely", "HSE06": -73.9, "DD-PBE0": -70.6, "r²SCAN": -73.3}, {"member": "H_i, S = 1/2", "note": "never the lowest charge; its spin is spread widely", "HSE06": -128.0, "DD-PBE0": -106.0, "r²SCAN": -129.0, "PBEsol": -87.6}, {"member": "N_Si, S = 1/2", "note": "its one k-point may be rough", "HSE06": -37.8, "DD-PBE0": -35.0, "r²SCAN": -38.6, "PBEsol": -30.5}, {"member": "N_i, S = 1/2", "note": "In PBEsol this coupling differs between the one k-point and a mesh by 17% of the larger.", "HSE06": -269.0, "DD-PBE0": -228.0, "r²SCAN": -293.0, "PBEsol": -178.0}, {"member": "Zn_Si, S = 1", "note": "another state is close; its one k-point may be rough; its own record has a further note; its spin is spread widely. The energy changes little in HSE06 as the spin is shared otherwise among its atoms, so a real centre may share it otherwise, or show an average. In PBEsol this coupling differs between the one k-point and a mesh by 22% of the larger.", "HSE06": -80.8, "DD-PBE0": -65.3, "r²SCAN": -74.0, "PBEsol": -54.8}]}]}